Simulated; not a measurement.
{"material": "TaN", "structure_type": "WC type", "space_group": "P-6m2 (187)", "method": "Plane-wave PAW DFT in our DFT code, on a perfect, fully ordered crystal. r²SCAN, PBEsol and RPBE each relaxed it at 0 K within its space group, and searched its primitive cell for a lower electronic or magnetic state. Each keeps its own lattice. The main method is r²SCAN, whose lattice and moments any further method takes, with no such search. Spin–orbit coupling is left out unless it's named. The values are thermal means at 295 K over the interpolated bands' Fermi surface, of both spins. ρλ is the resistivity times the mean free path if every state has the same path, and at equal specularity and reflection a lower one usually means that walls and grain boundaries cost less. Its mean is that of the mean conductivity. The ballistic conductance is per area of the named plane. Sheets are counted in the double-zone scheme where the space group sticks bands together. VASP's values are at 0 K, by linear tetrahedra on its own bands. These values have no lab check of their own.", "conventional_cell_by_method": {"r²SCAN": {"a_A": 2.9365, "c_A": 2.8847}, "PBEsol": {"a_A": 2.9241, "c_A": 2.8708}, "RPBE": {"a_A": 2.9643, "c_A": 2.9129}}, "primitive_cell_in_r²SCAN": {"vectors_A": [[2.9365, 0.0, 0.0], [-1.4683, 2.5431, 0.0], [0.0, 0.0, 2.8847]], "fractional_sites": [["Ta", 0.0, 0.0, 0.0], ["N", 0.6667, 0.3333, 0.5]]}, "by_method": {"r²SCAN": {"rho_lambda_1e-16_ohm_m2": {"along a": 202.0, "along c": 385.0, "mean": 240.0}, "ballistic_conductance_1e15_S_m2": {"(0001)": 0.0231, "(10-10)": 0.0347, "(11-20)": 0.0347, "(10-11)": 0.0305, "mean over all planes": 0.0313}, "area_of_both_spins_per_A2": 1.28, "mean_speed_1e5_m_s": 4.46, "states_per_eV_and_atom": 0.0272}, "PBEsol": {"rho_lambda_1e-16_ohm_m2": {"along a": 154.0, "along c": 270.0, "mean": 180.0}, "ballistic_conductance_1e15_S_m2": {"(0001)": 0.0317, "(10-10)": 0.0457, "(11-20)": 0.0458, "(10-11)": 0.0408, "mean over all planes": 0.0417}, "area_of_both_spins_per_A2": 1.7, "mean_speed_1e5_m_s": 4.36, "states_per_eV_and_atom": 0.0345}, "RPBE": {"rho_lambda_1e-16_ohm_m2": {"along a": 173.0, "along c": 312.0, "mean": 204.0}, "ballistic_conductance_1e15_S_m2": {"(0001)": 0.0278, "(10-10)": 0.0405, "(11-20)": 0.0406, "(10-11)": 0.036, "mean over all planes": 0.0368}, "area_of_both_spins_per_A2": 1.5, "mean_speed_1e5_m_s": 4.14, "states_per_eV_and_atom": 0.0338}, "r²SCAN with spin–orbit coupling": {"rho_lambda_1e-16_ohm_m2": {"along a": 620.0, "along c": 820.0, "mean": 675.0}, "ballistic_conductance_1e15_S_m2": {"(0001)": 0.00938, "(10-10)": 0.0116, "(11-20)": 0.0116, "(10-11)": 0.0111, "mean over all planes": 0.0111}, "area_of_both_spins_per_A2": 0.453, "mean_speed_1e5_m_s": 4.29, "states_per_eV_and_atom": 0.0155}, "LAK": {"rho_lambda_1e-16_ohm_m2": {"along a": 241.0, "along c": 515.0, "mean": 293.0}, "ballistic_conductance_1e15_S_m2": {"(0001)": 0.018, "(10-10)": 0.0288, "(11-20)": 0.0288, "(10-11)": 0.0248, "mean over all planes": 0.0256}, "area_of_both_spins_per_A2": 1.04, "mean_speed_1e5_m_s": 4.67, "states_per_eV_and_atom": 0.0226}, "TASK": {"rho_lambda_1e-16_ohm_m2": {"along a": 223.0, "along c": 435.0, "mean": 266.0}, "ballistic_conductance_1e15_S_m2": {"(0001)": 0.0207, "(10-10)": 0.0314, "(11-20)": 0.0314, "(10-11)": 0.0274, "mean over all planes": 0.0282}, "area_of_both_spins_per_A2": 1.15, "mean_speed_1e5_m_s": 4.88, "states_per_eV_and_atom": 0.0231}, "HSE06": {"rho_lambda_1e-16_ohm_m2": {"along a": 245.0, "along c": 523.0, "mean": 298.0}, "ballistic_conductance_1e15_S_m2": {"(0001)": 0.0177, "(10-10)": 0.0283, "(11-20)": 0.0283, "(10-11)": 0.0244, "mean over all planes": 0.0252}, "area_of_both_spins_per_A2": 1.03, "mean_speed_1e5_m_s": 5.11, "states_per_eV_and_atom": 0.0207}, "r²SCAN in VASP": {"rho_lambda_1e-16_ohm_m2": {"along a": 235.0, "along c": 454.0, "mean": 280.0}, "ballistic_conductance_1e15_S_m2": {"(0001)": 0.02, "(10-10)": 0.0294, "(11-20)": 0.0302, "(10-11)": 0.026, "mean over all planes": 0.0268}, "area_of_both_spins_per_A2": 1.09, "mean_speed_1e5_m_s": 4.38, "states_per_eV_and_atom": 0.025}}, "mean_rho_lambda": {"range_across_methods_as_percent_of_their_mean": 160.0, "over_copper's_in_the_same_functional": {"r²SCAN": 36.5, "PBEsol": 27.6, "RPBE": 29.4, "r²SCAN with spin–orbit coupling": 102.0, "LAK": 44.5, "TASK": 40.5, "HSE06": 45.2, "r²SCAN in VASP": 42.7}}, "sheets_in_r²SCAN_at_0_K_with_at_least_1_percent_of_the_area": [{"copies": 1, "form": "closed, around electrons", "percent_of_the_area": 43.0, "mean_speed_1e5_m_s": 1.9}, {"copies": 2, "form": "closed, around holes", "percent_of_the_area": 53.0, "mean_speed_1e5_m_s": 6.51}, {"copies": 2, "form": "closed, around holes", "percent_of_the_area": 4.7, "mean_speed_1e5_m_s": 2.21}], "percent_of_the_projected_states_within_0.1_eV_of_the_Fermi_level_in_r²SCAN": {"Ta d": 96, "N p": 4}, "run_times": ["r²SCAN relaxation of the crystal, with a search for lower electronic states, in our DFT code (2 atoms): 39 s on 16 vCPUs (AMD EPYC).", "PBEsol relaxation of the crystal, with a search for lower electronic states, in our DFT code (2 atoms): 18 s on 32 vCPUs (AMD EPYC).", "RPBE relaxation of the crystal, with a search for lower electronic states, in our DFT code (2 atoms): 29 s on 32 vCPUs (AMD EPYC).", "r²SCAN Fermi surface, in our DFT code (2 atoms): 8 s on 16 vCPUs (AMD EPYC).", "PBEsol Fermi surface, in our DFT code (2 atoms): 5 s on 16 vCPUs (AMD EPYC).", "RPBE Fermi surface, in our DFT code (2 atoms): 5 s on 16 vCPUs (AMD EPYC).", "r²SCAN with spin–orbit coupling Fermi surface, in our DFT code (2 atoms): 11 s on 16 vCPUs (AMD EPYC).", "LAK Fermi surface, in our DFT code (2 atoms): 8 s on 16 vCPUs (AMD EPYC).", "TASK Fermi surface, in our DFT code (2 atoms): 6 s on 16 vCPUs (AMD EPYC).", "HSE06 Fermi surface, in our DFT code (2 atoms): 15 s on 16 vCPUs (AMD EPYC)."]}